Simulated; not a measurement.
{"property": "local vibrational modes of a defect", "host": "crystalline InGaZnO₄, with Ga and Zn ordered in rows", "formula": "InGaZnO4", "defect": "Si on a site of Ga paired with Zn on a site of Ga", "symbol": "Si_Ga–Zn_Ga", "charge": "0", "space_group_of_the_host": "P2/m", "series": ["Local modes of Si on a site of Ga paired with another defect, in crystalline InGaZnO₄, with Ga and Zn ordered in rows", "Local modes of Si_Ga–Zn_Ga in crystalline InGaZnO₄, with Ga and Zn ordered in rows, by charge", "Local modes of Si_Ga–Zn_Ga(0) across hosts"], "method": "Every value is calculated by DFT, and not measured, in the plane-wave PAW program VASP 6.6.1, and is in the meta-GGA r²SCAN unless it's under another method's name. The cell has 84 sites, on the lattice of r²SCAN in our DFT code, with one mean-value k-point, a cutoff of 500 eV and the PAW files Ga_d_GW, In_d, O_GW_new, Si and Zn_GW. Each run began with a rough one in PBEsol. The form and spin that it starts from were the lowest at this charge in HSE06, in a search of many sites, shapes and spins in our DFT code, on an earlier build, in which this charge is stable for some Fermi levels. That leaves out states whose carrier spreads into the host's bands. Such a search misses a lower form in about 4% of cases. r²SCAN relaxed that start, and moved the light atom (Si#1) by ±0.02 Å along three axes. The other force constants began as the perfect supercell's in r²SCAN, with guessed springs for new bonds. Those that a local mode needs were then calculated, by further moves along it, until at least 95% of it lay along calculated moves. That analysis is by our own code. To compare methods, the screened hybrid HSE06 and the GGAs PBEsol and RPBE were each set to relax the defect in that cell, and to move it there along the highest of those modes, up to three (only the highest of a degenerate set), allowing for a small change in their shape. All keep that one lattice. Each method's own would change its values. There is no dispersion term, spin–orbit coupling, temperature or zero-point expansion of the lattice.", "lab_check": "For modes of heavier atoms, r²SCAN passed a check against 45 measured lines in semiconductors, with none in an oxide. It found no mode for one. Its harmonic values of the rest were 2.0% off on average and 9% at worst, and its changes between defects in one host were 8% off, with the right sign in 269 of the 270 that were over 3%. HSE06 was about 2% off, and PBEsol and RPBE 3 to 4% too low. Over both H and heavier atoms, 45 isotope shifts were 4.6% off. Most of the measured lines were read in abstracts, reviews and tables, and no mode in a gap of the host's bands was among them.", "known_error": "In 95 defects in oxides, nitrides and other crystals with wide gaps, a cell of about twice this size changed local modes by 0.5% on average and 2.6% at most, but for one that relaxed otherwise. A 2×2×2 k-mesh changed those of about 120 defects by 0.2% on average and 3% at most. Harder PAW files at 950 eV changed 115 defects' modes by 0.5% on average and 7% at most. Moving every atom changed three defects' by at most 0.2%. A mode near a band's edge can count as local in one cell and not in another, and one can be missed if it's weakly localised, above all in a gap, or if it lies mostly on a displaced neighbour. Under 1,000 cm⁻¹ HSE06's values, which come from its forces, are now and then rough. ", "definitions": "A local mode here lies outside the perfect crystal's phonon bands (over 1% above their top, or in a gap and 2.5% clear of them), and has at least 30% of its kinetic energy on the light atoms and their neighbours. The defect's other atoms may have modes of their own, which are given apart, and only where they were calculated and lie over 2% above the bands. The point group is that of the atoms within about 3 Å of the defect, to 0.05 Å. Modes that it makes degenerate are given as one, at their mean, since the cell's shape and its k-points can split them, and can lower the point group too. Wavenumbers are harmonic unless they're called anharmonic, and are for each element's commonest isotope. Whether a mode shows in infrared absorption or Raman scattering isn't calculated. A light atom's force constants and own wavenumbers are with every other atom held, along its three principal axes, and aren't lines of a spectrum. Its quartiles are those of the wavenumbers among which its kinetic energy along that axis is shared once all atoms move. Inside the host's bands these are rough, since they rest mostly on the perfect crystal's force constants, and are no sharp lines. A small v is a vacancy.", "notes": ["PBEsol has no value for a mode that may mix strongly with others in that method, or that it found unstable.", "RPBE has no value for a mode that may mix strongly with others in that method, or that it found unstable."], "structure_in_r²SCAN": {"shape": "One Zn lies on a 5-fold site of Ga, with 5 O at 1.99 to 2.19 Å. One Si lies on a 5-fold site of Ga, with 4 O at 1.63 to 1.68 Å. Those two atoms are 3.28 Å apart.", "point_group": "C1", "atoms_Å": {"Si#1": "0.000 0.000 0.000", "O#2": "-1.396 0.730 -0.433", "O#3": "1.375 0.809 -0.393", "O#4": "0.061 -1.624 -0.373", "O#5": "-0.010 0.020 1.680", "Zn#6": "-1.632 2.830 -0.275"}, "largest_force_left_eV/Å": 0.005}, "electrons_in_r²SCAN": {"net_spin_μB": 0, "least_gap_within_one_spin_at_the_k_point_eV": 2.75, "energies_of_other_net_spins_above_it_unrelaxed_eV": {"2 μB": 2.83}}, "top_of_the_host's_phonon_bands_in_r²SCAN": "697 cm⁻¹, from the force constants of a perfect cell of 168 sites. Those lack the long-range field of the longest longitudinal optical waves, which may lie higher, or in a gap. Without that field a gap among the optical bands can also close, and a mode in it then isn't listed.", "local_modes": [{"r²SCAN_wavenumber_cm⁻¹": 912, "degeneracy": 1, "lies": "31% above the host's phonon bands", "shares_of_its_kinetic_energy": {"Si#1": 0.45, "O#2": 0.37, "O#3": 0.15}, "moves_for_a_longest_of_1": {"Si#1": "0.83 -0.13 0.06", "O#2": "-0.89 0.40 -0.23", "O#3": "-0.56 -0.29 0.13", "O#4": "-0.07 0.10 0.01"}, "changes_of_bonds_with_those_moves": {"Si#1–O#2": 1.78, "Si#1–O#3": -1.26, "Si#1–O#4": -0.24}, "isotopes_in_r²SCAN": [{"change": "³⁰Si in place of ²⁸Si at Si#1", "wavenumber_cm⁻¹": 899, "shift_cm⁻¹": -13.6}, {"change": "¹⁸O in place of ¹⁶O at O#2", "wavenumber_cm⁻¹": 897, "shift_cm⁻¹": -14.9}], "by_method_cm⁻¹": {"r²SCAN": 912, "HSE06": 920, "PBEsol": 881, "RPBE": 901}, "methods'_range_as_%_of_their_mean": 4.3}, {"r²SCAN_wavenumber_cm⁻¹": 865, "degeneracy": 1, "lies": "24% above the host's phonon bands", "shares_of_its_kinetic_energy": {"Si#1": 0.39, "O#3": 0.32, "O#4": 0.13, "O#2": 0.12}, "moves_for_a_longest_of_1": {"Si#1": "-0.16 -0.81 0.15", "O#2": "-0.52 0.29 -0.15", "O#3": "0.83 0.52 -0.21", "O#4": "-0.06 0.63 0.12", "O#5": "0.00 0.03 0.05"}, "changes_of_bonds_with_those_moves": {"Si#1–O#2": 0.88, "Si#1–O#3": 1.56, "Si#1–O#4": -1.4}, "isotopes_in_r²SCAN": [{"change": "³⁰Si in place of ²⁸Si at Si#1", "wavenumber_cm⁻¹": 854, "shift_cm⁻¹": -10.9}, {"change": "¹⁸O in place of ¹⁶O at O#3", "wavenumber_cm⁻¹": 850, "shift_cm⁻¹": -14.8}], "by_method_cm⁻¹": {"r²SCAN": 865, "HSE06": 872, "PBEsol": 835, "RPBE": 855}, "methods'_range_as_%_of_their_mean": 4.4}, {"r²SCAN_wavenumber_cm⁻¹": 809, "degeneracy": 1, "lies": "16% above the host's phonon bands", "motion": "It's mostly a motion of other atoms, with under a tenth of its kinetic energy on Si#1.", "shares_of_its_kinetic_energy": {"O#5": 0.5, "O#4": 0.23, "O#2": 0.09, "O#3": 0.09, "Si#1": 0.06}, "moves_for_a_longest_of_1": {"Si#1": "-0.01 0.14 -0.23", "O#2": "-0.37 0.17 -0.12", "O#3": "0.35 0.19 -0.11", "O#4": "0.10 -0.66 -0.15", "O#5": "0.00 -0.03 1.00"}, "changes_of_bonds_with_those_moves": {"Si#1–O#2": 0.3, "Si#1–O#3": 0.3, "Si#1–O#4": 0.77, "Si#1–O#5": 1.22}, "isotopes_in_r²SCAN": [{"change": "³⁰Si in place of ²⁸Si at Si#1", "wavenumber_cm⁻¹": 808, "shift_cm⁻¹": -1.7}, {"change": "¹⁸O in place of ¹⁶O at O#5", "wavenumber_cm⁻¹": 800, "shift_cm⁻¹": -9.8}], "by_method_cm⁻¹": {"r²SCAN": 809, "HSE06": 815}, "methods'_range_as_%_of_their_mean": 0.7}, {"r²SCAN_wavenumber_cm⁻¹": 792, "degeneracy": 1, "lies": "14% above the host's phonon bands", "shares_of_its_kinetic_energy": {"Si#1": 0.28, "O#4": 0.27, "O#5": 0.21, "O#3": 0.09, "O#2": 0.07}, "moves_for_a_longest_of_1": {"Si#1": "0.05 -0.25 -0.73", "O#2": "0.47 -0.20 0.13", "O#3": "-0.50 -0.25 0.11", "O#4": "-0.13 0.97 0.21", "O#5": "-0.01 0.00 0.88"}, "changes_of_bonds_with_those_moves": {"Si#1–O#2": -0.56, "Si#1–O#3": -0.66, "Si#1–O#4": -1.41, "Si#1–O#5": 1.61}, "isotopes_in_r²SCAN": [{"change": "³⁰Si in place of ²⁸Si at Si#1", "wavenumber_cm⁻¹": 785, "shift_cm⁻¹": -7.7}]}], "light_atoms_in_r²SCAN": [{"atom": "Si#1", "neighbours_Å": {"O#2": 1.634, "O#3": 1.643, "O#4": 1.667, "O#5": 1.68}, "principal_axes": [{"axis": "-0.99 0.14 -0.06", "force_constant_eV/Å²": 46.6, "own_wavenumber_cm⁻¹": 673, "quartiles_cm⁻¹": [310, 540, 910]}, {"axis": "0.15 0.98 -0.10", "force_constant_eV/Å²": 41.1, "own_wavenumber_cm⁻¹": 632, "quartiles_cm⁻¹": [300, 550, 870]}, {"axis": "-0.04 0.11 0.99", "force_constant_eV/Å²": 29.5, "own_wavenumber_cm⁻¹": 535, "quartiles_cm⁻¹": [250, 450, 790]}]}], "bonds_by_method_Å": {"mean from Si#1 to O#2, O#3, O#4 and O#5": {"r²SCAN": 1.656, "HSE06": 1.655, "PBEsol": 1.674, "RPBE": 1.668}}, "host_crystal": {"primitive_cell_Å": ["6.6346 0.0248 0.0275", "-1.6479 2.8543 0.0000", "1.6985 0.9806 8.6074"], "supercell_matrices": {"84 sites": [[1, 2, -1], [0, -2, -1], [-1, 2, 0]]}}, "run_times": ["r²SCAN relaxation, force constants and local modes, in VASP, in the small cell (84 atoms): 5,035 s on 16 vCPUs (Intel Xeon).", "HSE06 relaxation and displacements, in VASP, in the small cell (84 atoms): 6,350 s on 32 vCPUs (AMD EPYC).", "PBEsol relaxation and displacements, in VASP, in the small cell (84 atoms): 808 s on 16 vCPUs (AMD EPYC).", "RPBE relaxation and displacements, in VASP, in the small cell (84 atoms): 1,272 s on 16 vCPUs (Intel Xeon).", "r²SCAN single point at another spin, in VASP, in the small cell (84 atoms): 521 s on 16 vCPUs (AMD EPYC)."]}